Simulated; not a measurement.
{"material": "Pm-3m TmMg(100) on P4/nmm SrHCl(001)", "family": "metals on semiconductors and insulators", "design": {"substrate": "SrHCl", "film": "TmMg", "fit": 1}, "method": "One abrupt interface between two stoichiometric slabs in vacuum, at 0 K, with the film strained to the substrate. Indices are on the axes of each space group's standard setting. Each crystal was relaxed beforehand in r²SCAN+rVV10 in VASP. The learned potential PET-MAD ranked its faces and endings, and with D3 chose the arrangement, and but for magnetic metals and some other magnets set the film's thinning and inner displacements and each slab's far face, which DFT holds as they are. r²SCAN+rVV10 in our DFT code (PAW, 480 eV, dipole correction) relaxed up to 6 Å on each side of the interface, and the same atoms of each slab alone, for up to three pairs of endings. The values are those of the pair with the highest work of separation less the cost of its two cuts, which is the potential's less what the bare slabs gain in DFT. Band edges are those of the unstrained bulk crystals in HSE06, plus any spin–orbit shift from r²SCAN in VASP, lined up by the atoms' potentials in each slab's middle, and followed to the interface along any field there.", "check_against_measurements": {"summary": "The barriers were compared with published measurements on 249 pairs, whatever face was measured and with a pair's two barriers related by its measured gap, and were 0.45 eV off for electrons and 0.53 for holes (root mean square), with the largest misses on wide gaps. Their differences between two substrates under one metal beat predicting none, though for electrons only narrowly without the gaps of over 5 eV, but those between two metals on one substrate didn't: they were 0.44 eV off against 0.38, though 70% of those measured at 0.2 eV or more had the right sign. The works were compared with those of 62 pairs, mostly from liquid drops on ceramics or glass and then raised by 28% (the median by which the solid metals' calculated surface energies exceed their liquids' measured surface tensions), and were 0.76 J/m² too high on average, most of all on nitrides, SiC and diamond, and their differences were worse than predicting none (1.04 against 0.54 J/m²). The dipole is unchecked. Where two metals' barriers were calculated to differ by 0.65 eV or more, the measured difference was typically a third of that, so a ranking of metals is the calculation's, and may not hold in real contacts. The 25 electron barriers that were calculated at 0.6 eV or less, with 1.5 eV or more for holes, were 0.5 eV too low on average. About a fifth of the library was added after this comparison: most of its magnets, ordered alloys and semimetals, every crystal of over 24 atoms, and those with Pr, Nd or a noble gas. Eleven electron barriers with those metals, seven of them Cr's, were then 0.77 eV off, or 0.43 without Cr on BN, which was 2.2 eV too low. Three more were stopped unfinished.", "properties": {"electron barrier": {"bar": "missed, with an error in a change of substrate of 0.63 eV, against a bar of 0.40 and 1.31 for predicting no change", "least_change_taken_as_resolved": "0.65 eV"}, "hole barrier": {"bar": "missed, with an error in a change of substrate of 0.80 eV, against a bar of 0.40 and 1.71 for predicting no change", "least_change_taken_as_resolved": "0.8 eV"}}, "failed": {"a barrier's change between two metals on one substrate": "an error of 0.44 eV, against a bar of 0.40 and 0.38 for predicting no change", "work of separation": "an error in a change of 1.04 J/m², against a bar of 0.45 and 0.54 for predicting no change"}}, "known_limit": "Against measurements of liquid metals on crystals with a gap, this method's works of separation did worse than predicting no change. They are those of ideal, clean faces, and can be many times the measured ones, above all on diamond, SiC and nitrides. Where our DFT code holds a lanthanide's 4f shell in the core, it uses pslibrary's PAW files with an added f projector. That projector was set by agreement with VASP, so a repeat in VASP isn't wholly independent.", "warnings": ["The 4f electrons of Tm are held in the core, as for a trivalent atom, by pslibrary's PAW files with an added f projector that was set by agreement with VASP.", "Nothing tests whether the two crystals would react, or whether this interface could be grown. Other faces, endings or oxygen contents can give very different values."], "substrate": {"formula": "SrHCl", "space_group": "P4/nmm", "lattice_lengths_A": [4.085, 4.085, 6.942], "face": "(001)", "cells_in_the_ending": 1, "outer_planes_before_relaxing": "Cl, Sr at 1.0 Å, H₂ at 2.4 Å", "hse06_gap_eV": 5.04, "r2scan_rvv10_gap_without_spin_orbit_coupling_eV": 4.34, "spin_orbit_coupling_included": true, "bare_ionisation_energy_eV": 6.93, "bare_electron_affinity_eV": 1.88}, "film": {"formula": "TmMg", "space_group": "Pm-3m", "lattice_lengths_A": [3.736, 3.736, 3.736], "face": "(100)", "cells_in_the_ending": 1, "outer_planes_before_relaxing": "Tm, Mg at 1.9 Å", "note": "The lattice lengths are the unstrained crystal's, and the bare levels the strained film's.", "bare_work_function_eV": 3.13}, "fit": "5 cells of TmMg(100) on 4 of SrHCl(001), with [02-1] along [100], in 66.7 Å² and 112 atoms; the film is strained by −2.2% and −2.2% in the plane and +3.0% along its normal", "values": {"electron_barrier_eV": 0.66, "hole_barrier_eV": 4.39, "work_of_separation_J_per_m2": 0.52, "shortest_distance_across_A": 2.76, "interface_dipole_eV": 0.59}, "standard_errors": {}, "definitions": {"electron_barrier_eV": "The substrate's conduction edge less the Fermi level.", "hole_barrier_eV": "The Fermi level less the substrate's valence edge.", "work_of_separation_J_per_m2": "The energy to part the interface into two relaxed slabs, with the film still strained.", "shortest_distance_across_A": "The shortest distance between an atom of the substrate and one of the film.", "interface_dipole_eV": "How far joining raises the film's levels against the substrate's, from where a common vacuum level puts them."}, "search": ["the learned potential PET-MAD, with D3's dispersion, relaxed 32 placings of 2 pairs of endings, and has a work of separation of 0.50 J/m² for this one", "SrHCl ends, before relaxing and in one cell of its face, in Cl, Sr at 1.0 Å, H₂ at 2.4 Å", "TmMg ends, before relaxing and in one cell of its face, in Tm, Mg at 1.9 Å", "the potential has no spin, and was given Y in place of Tm"], "other_endings": ["in the same DFT with TmMg ending in Mg, Tm at 1.9 Å, which ranks 0.34 J/m² behind: electron barrier 1.09 eV, hole barrier 3.95 eV, dipole +0.50 eV and work of separation 0.24 J/m² (its joined cell's furthest atom, of Mg, moved 0.20 Å)"], "bonding": "shortest distance across 2.76 Å (Tm–Cl, the film's atom first); contacts within 1.17 times their covalent radii and 0.7 Å of both atoms' shortest: Tm–Cl 6.0 per nm² at 2.76–2.78 Å, Tm–Sr 1.5 per nm² at 4.14 Å", "structure": {"cell_A": [[8.169, 0.0, 0.0], [0.0, 8.169, 0.0], [0.0, 0.0, 50.4]], "symbols": "Cl Sr H H Sr Cl Cl Sr H H Sr Cl Cl Sr H H Sr Cl Cl Sr H H Sr Cl Cl Sr H H Sr Cl Cl Sr H H Sr Cl Cl Sr H H Sr Cl Cl Sr H H Sr Cl Cl Sr H H Sr Cl Cl Sr H H Sr Cl Cl Sr H H Sr Cl Cl Sr H H Sr Cl Mg Tm Mg Tm Mg Tm Mg Tm Mg Tm Mg Tm Mg Tm Mg Tm Mg Tm Mg Tm Mg Tm Mg Tm Mg Tm Mg Tm Mg Tm Mg Tm Mg Tm Mg Tm Mg Tm Mg Tm", "substrate_atoms": 72, "positions_from_the_learned_potential_A": [[2.04, 0.0, 7.43], [0.0, 2.05, 8.54], [0.0, 0.0, 9.95], [2.04, 2.04, 9.95], [2.04, 0.0, 11.34], [0.0, 2.04, 12.39], [2.04, 0.0, 14.45], [0.0, 2.04, 15.48], [0.0, 0.0, 16.89], [2.04, 2.04, 16.89], [2.04, 0.0, 18.3], [0.0, 2.04, 19.34], [2.04, 0.0, 21.39], [0.01, 2.03, 22.38], [8.15, 8.15, 23.85], [2.06, 2.04, 23.83], [2.05, 8.16, 25.15], [0.18, 1.94, 26.37], [2.04, 4.09, 7.43], [0.0, 6.13, 8.54], [0.0, 4.09, 9.95], [2.04, 6.13, 9.95], [2.04, 4.09, 11.34], [0.0, 6.13, 12.39], [2.04, 4.08, 14.45], [0.0, 6.13, 15.48], [0.0, 4.08, 16.89], [2.04, 6.13, 16.89], [2.04, 4.08, 18.3], [0.0, 6.13, 19.34], [2.04, 4.08, 21.39], [8.17, 6.11, 22.39], [0.01, 4.05, 23.84], [2.02, 6.12, 23.82], [2.05, 4.08, 25.25], [8.1, 5.98, 26.35], [6.13, 0.0, 7.43], [4.09, 2.05, 8.54], [4.09, 0.0, 9.95], [6.12, 2.04, 9.95], [6.13, 0.0, 11.34], [4.08, 2.04, 12.39], [6.13, 0.0, 14.45], [4.08, 2.04, 15.48], [4.08, 0.0, 16.89], [6.13, 2.04, 16.89], [6.13, 0.0, 18.3], [4.08, 2.04, 19.34], [6.13, 0.0, 21.39], [4.09, 2.05, 22.38], [4.1, 0.02, 23.84], [6.15, 2.04, 23.85], [6.13, 0.01, 25.21], [4.16, 2.18, 26.35], [6.13, 4.09, 7.43], [4.09, 6.13, 8.54], [4.09, 4.09, 9.95], [6.12, 6.13, 9.95], [6.13, 4.09, 11.34], [4.08, 6.13, 12.39], [6.13, 4.08, 14.45], [4.08, 6.13, 15.48], [4.08, 4.08, 16.89], [6.13, 6.13, 16.89], [6.13, 4.08, 18.3], [4.08, 6.13, 19.34], [6.13, 4.08, 21.39], [4.08, 6.13, 22.38], [4.08, 4.11, 23.83], [6.11, 6.15, 23.85], [6.13, 4.09, 25.16], [3.97, 6.19, 26.32], [0.56, 7.31, 42.97], [1.37, 1.59, 40.92], [0.56, 7.31, 38.91], [1.37, 1.59, 36.93], [0.56, 7.31, 35.01], [1.33, 1.61, 33.02], [0.69, 7.31, 31.01], [1.22, 1.64, 28.98], [2.19, 4.04, 42.97], [3.01, 6.49, 40.92], [2.19, 4.04, 38.91], [3.01, 6.5, 36.93], [2.19, 4.04, 35.01], [3.04, 6.48, 33.03], [2.21, 4.05, 30.94], [3.14, 6.48, 28.96], [5.46, 5.68, 42.97], [6.28, 8.13, 40.92], [5.46, 5.68, 38.91], [6.28, 8.13, 36.93], [5.46, 5.68, 35.01], [6.27, 8.12, 32.97], [5.43, 5.54, 31.01], [6.28, 8.12, 29.43], [7.1, 2.41, 42.97], [7.91, 4.86, 40.92], [7.09, 2.41, 38.91], [7.91, 4.86, 36.93], [7.09, 2.41, 35.01], [7.92, 4.9, 33.01], [7.09, 2.53, 31.01], [7.92, 5.0, 28.98], [3.83, 0.78, 42.97], [4.64, 3.23, 40.92], [3.83, 0.78, 38.91], [4.64, 3.23, 36.93], [3.82, 0.78, 35.01], [4.62, 3.19, 33.03], [3.7, 0.79, 31.01], [4.61, 3.07, 28.96]], "relaxed_positions_A": [[2.04, 0.0, 7.43], [0.0, 2.05, 8.54], [0.0, 0.0, 9.95], [2.04, 2.04, 9.95], [2.04, 0.0, 11.34], [0.0, 2.04, 12.39], [2.04, 0.0, 14.45], [0.0, 2.04, 15.48], [0.0, 0.0, 16.89], [2.04, 2.04, 16.89], [2.04, 0.0, 18.3], [0.0, 2.04, 19.34], [2.04, 0.0, 21.39], [0.01, 2.03, 22.43], [8.15, 8.14, 23.88], [2.08, 2.03, 23.82], [2.05, 8.16, 25.21], [0.21, 1.99, 26.3], [2.04, 4.09, 7.43], [0.0, 6.13, 8.54], [0.0, 4.09, 9.95], [2.04, 6.13, 9.95], [2.04, 4.09, 11.34], [0.0, 6.13, 12.39], [2.04, 4.08, 14.45], [0.0, 6.13, 15.48], [0.0, 4.08, 16.89], [2.04, 6.13, 16.89], [2.04, 4.08, 18.3], [0.0, 6.13, 19.34], [2.04, 4.08, 21.39], [8.16, 6.12, 22.43], [0.0, 4.05, 23.82], [2.02, 6.13, 23.81], [2.06, 4.08, 25.23], [8.14, 5.94, 26.28], [6.13, 0.0, 7.43], [4.09, 2.05, 8.54], [4.09, 0.0, 9.95], [6.12, 2.04, 9.95], [6.13, 0.0, 11.34], [4.08, 2.04, 12.39], [6.13, 0.0, 14.45], [4.08, 2.04, 15.48], [4.08, 0.0, 16.89], [6.13, 2.04, 16.89], [6.13, 0.0, 18.3], [4.08, 2.04, 19.34], [6.13, 0.0, 21.39], [4.11, 2.05, 22.43], [4.11, 0.02, 23.88], [6.16, 2.02, 23.88], [6.13, 0.0, 25.35], [4.15, 2.23, 26.29], [6.13, 4.09, 7.43], [4.09, 6.13, 8.54], [4.09, 4.09, 9.95], [6.12, 6.13, 9.95], [6.13, 4.09, 11.34], [4.08, 6.13, 12.39], [6.13, 4.08, 14.45], [4.08, 6.13, 15.48], [4.08, 4.08, 16.89], [6.13, 6.13, 16.89], [6.13, 4.08, 18.3], [4.08, 6.13, 19.34], [6.13, 4.08, 21.39], [4.08, 6.14, 22.43], [4.1, 4.11, 23.81], [6.11, 6.15, 23.88], [6.14, 4.09, 25.21], [3.92, 6.16, 26.27], [0.51, 7.32, 42.65], [1.32, 1.61, 40.6], [0.5, 7.32, 38.59], [1.32, 1.61, 36.62], [0.5, 7.32, 34.69], [1.26, 1.65, 32.8], [0.69, 7.34, 30.92], [1.04, 1.64, 28.93], [2.14, 4.06, 42.65], [2.95, 6.51, 40.6], [2.14, 4.06, 38.59], [2.95, 6.51, 36.62], [2.14, 4.06, 34.69], [3.02, 6.47, 32.81], [2.13, 4.07, 30.77], [3.22, 6.49, 28.92], [5.41, 5.69, 42.65], [6.22, 8.14, 40.6], [5.41, 5.69, 38.59], [6.22, 8.14, 36.62], [5.4, 5.69, 34.69], [6.22, 8.14, 32.79], [5.41, 5.51, 30.93], [6.22, 8.15, 29.49], [7.04, 2.42, 42.65], [7.86, 4.87, 40.6], [7.04, 2.42, 38.59], [7.85, 4.87, 36.62], [7.04, 2.42, 34.69], [7.9, 4.94, 32.8], [7.02, 2.61, 30.93], [7.87, 5.15, 28.93], [3.77, 0.79, 42.65], [4.59, 3.24, 40.6], [3.77, 0.79, 38.59], [4.59, 3.24, 36.62], [3.77, 0.79, 34.69], [4.54, 3.18, 32.8], [3.58, 0.77, 30.93], [4.55, 2.96, 28.93]], "largest_force_eV_per_A": 0.03}, "run_times": ["structure search with the learned potential PET-MAD and D3 (112 atoms): 123 s on 16 vCPUs (AMD EPYC).", "r²SCAN+rVV10 potentials and edges of a bulk crystal in our DFT code (6 atoms): 6 s on 16 vCPUs (AMD EPYC).", "HSE06 band edges of a bulk crystal in our DFT code (6 atoms): 14 s on 16 vCPUs (Intel Xeon).", "r²SCAN+rVV10 relaxation of a slab in our DFT code, 5 runs (40 to 112 atoms): 26 to 1,003 s each on 16 vCPUs (AMD EPYC, Intel Xeon).", "r²SCAN+rVV10 single point of a slab in our DFT code, 5 runs (40 to 112 atoms): 25 to 578 s each on 16 vCPUs (AMD EPYC, Intel Xeon)."]}